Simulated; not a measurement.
{"material": "Pm-3m YMg(110) on Fdd2 Sr₃P₄(010)", "family": "metals on semiconductors and insulators", "design": {"substrate": "Sr3P4", "film": "YMg", "fit": 1}, "method": "One abrupt interface between two stoichiometric slabs in vacuum, at 0 K, with the film strained to the substrate. Indices are on the axes of each space group's standard setting. Each crystal was relaxed beforehand in r²SCAN+rVV10 in VASP. The learned potential PET-MAD ranked its faces and endings, and with D3 chose the arrangement, and but for magnetic metals and some other magnets set the film's thinning and inner displacements and each slab's far face, which DFT holds as they are. r²SCAN+rVV10 in our DFT code (PAW, 480 eV, dipole correction) relaxed up to 6 Å on each side of the interface, and the same atoms of each slab alone, for up to three pairs of endings. The values are those of the pair with the highest work of separation less the cost of its two cuts, which is the potential's less what the bare slabs gain in DFT. Band edges are those of the unstrained bulk crystals in HSE06, plus any spin–orbit shift from r²SCAN in VASP, lined up by the atoms' potentials in each slab's middle, and followed to the interface along any field there.", "check_against_measurements": {"summary": "The barriers were compared with published measurements on 249 pairs, whatever face was measured and with a pair's two barriers related by its measured gap, and were 0.45 eV off for electrons and 0.53 for holes (root mean square), with the largest misses on wide gaps. Their differences between two substrates under one metal beat predicting none, though for electrons only narrowly without the gaps of over 5 eV, but those between two metals on one substrate didn't: they were 0.44 eV off against 0.38, though 70% of those measured at 0.2 eV or more had the right sign. The works were compared with those of 62 pairs, mostly from liquid drops on ceramics or glass and then raised by 28% (the median by which the solid metals' calculated surface energies exceed their liquids' measured surface tensions), and were 0.76 J/m² too high on average, most of all on nitrides, SiC and diamond, and their differences were worse than predicting none (1.04 against 0.54 J/m²). The dipole is unchecked. Where two metals' barriers were calculated to differ by 0.65 eV or more, the measured difference was typically a third of that, so a ranking of metals is the calculation's, and may not hold in real contacts. The 25 electron barriers that were calculated at 0.6 eV or less, with 1.5 eV or more for holes, were 0.5 eV too low on average. About a fifth of the library was added after this comparison: most of its magnets, ordered alloys and semimetals, every crystal of over 24 atoms, and those with Pr, Nd or a noble gas. Eleven electron barriers with those metals, seven of them Cr's, were then 0.77 eV off, or 0.43 without Cr on BN, which was 2.2 eV too low. Three more were stopped unfinished.", "properties": {"electron barrier": {"bar": "missed, with an error in a change of substrate of 0.63 eV, against a bar of 0.40 and 1.31 for predicting no change", "least_change_taken_as_resolved": "0.65 eV"}, "hole barrier": {"bar": "missed, with an error in a change of substrate of 0.80 eV, against a bar of 0.40 and 1.71 for predicting no change", "least_change_taken_as_resolved": "0.8 eV"}}, "failed": {"a barrier's change between two metals on one substrate": "an error of 0.44 eV, against a bar of 0.40 and 0.38 for predicting no change", "work of separation": "an error in a change of 1.04 J/m², against a bar of 0.45 and 0.54 for predicting no change"}}, "known_limit": "Against measurements of liquid metals on crystals with a gap, this method's works of separation did worse than predicting no change. They are those of ideal, clean faces, and can be many times the measured ones, above all on diamond, SiC and nitrides. Our DFT code often warns that a k-mesh, which is shifted off Γ, lacks the crystal's symmetry. For 107 bulk crystals with that warning, the HSE06 gaps were within 0.1 eV of VASP's. Its effect on the slabs is untested.", "warnings": ["Nothing tests how far the two crystals would react in time, or whether this interface could be grown. Other faces, endings or oxygen contents can give very different values."], "caution": "Some of these results are doubtful; see the notes after them.", "substrate": {"formula": "Sr3P4", "space_group": "Fdd2", "lattice_lengths_A": [14.271, 17.356, 5.837], "face": "(010)", "cells_in_the_ending": 1, "outer_planes_before_relaxing": "SrP, SrP₂ at 1.4 Å, SrP at 2.8 Å", "on_the_relaxed_bare_face": "each element's outermost atom lies at a depth of 0.0 Å for Sr and 0.0 Å for P", "hse06_gap_eV": 1.5, "r2scan_rvv10_gap_without_spin_orbit_coupling_eV": 1.08, "spin_orbit_coupling_included": true, "bare_ionisation_energy_eV": 3.76, "bare_electron_affinity_eV": 2.26}, "film": {"formula": "YMg", "space_group": "Pm-3m", "lattice_lengths_A": [3.802, 3.802, 3.802], "face": "(110)", "cells_in_the_ending": 1, "outer_planes_before_relaxing": "YMg, YMg at 2.7 Å", "on_the_relaxed_bare_face": "each element's outermost atom lies at a depth of 0.0 Å for Mg and 0.2 Å for Y", "note": "The lattice lengths are the unstrained crystal's, and the bare levels the strained film's.", "bare_work_function_eV": 3.7}, "fit": "4 cells of YMg(110) on 2 of Sr₃P₄(010), with [001] along [101], in 83.3 Å² and 124 atoms; the film is strained by +3.6% and −1.7% in the plane and −0.4% along its normal", "values": {"electron_barrier_eV": 0.2, "hole_barrier_eV": 1.3, "work_of_separation_J_per_m2": 1.42, "shortest_distance_across_A": 2.59, "interface_dipole_eV": 1.24}, "standard_errors": {"electron_barrier_eV": 0.2, "hole_barrier_eV": 0.2, "interface_dipole_eV": 0.2}, "definitions": {"electron_barrier_eV": "The substrate's conduction edge less the Fermi level.", "hole_barrier_eV": "The Fermi level less the substrate's valence edge.", "work_of_separation_J_per_m2": "The energy to part the interface into two relaxed slabs, with the film still strained.", "shortest_distance_across_A": "The shortest distance between an atom of the substrate and one of the film.", "interface_dipole_eV": "How far joining raises the film's levels against the substrate's, from where a common vacuum level puts them.", "standard_errors": "Rough allowances for tied endings, a field in a slab, charge in r²SCAN's bands or a semimetal's gap on the k-mesh. They aren't statistical, and leave out the method's own error."}, "search": ["the learned potential PET-MAD, with D3's dispersion, relaxed 32 placings, and has a work of separation of 1.42 J/m² for this one", "Sr₃P₄ ends, before relaxing and in one cell of its face, in SrP, SrP₂ at 1.4 Å, SrP at 2.8 Å", "YMg ends, before relaxing and in one cell of its face, in YMg, YMg at 2.7 Å"], "other_endings": [], "bonding": "shortest distance across 2.59 Å (Mg–P, the film's atom first); contacts within 1.17 times their covalent radii and 0.7 Å of both atoms' shortest: Mg–P 3.6 per nm² at 2.59–2.76 Å, Y–P 9.6 per nm² at 2.65–2.99 Å, Mg–Sr 2.4 per nm² at 3.21–3.36 Å", "structure": {"cell_A": [[2.919, 7.136, 0.0], [-8.756, 7.136, 0.0], [0.0, 0.0, 50.4]], "symbols": "Sr P P Sr P P Sr Sr P P Sr P P Sr Sr P P Sr P P Sr Sr P P Sr P P Sr Sr P P Sr P P Sr Sr P P Sr P P Sr Sr P P Sr P P Sr Sr P P Sr P P Sr Sr P P Sr P P Sr Sr P P Sr P P Sr Sr P P Sr P P Sr Sr P P Sr P P Sr Y Mg Y Mg Y Mg Y Mg Y Mg Y Mg Y Mg Y Mg Y Mg Y Mg Y Mg Y Mg Y Mg Y Mg Y Mg Y Mg Y Mg Y Mg Y Mg Y Mg", "substrate_atoms": 84, "positions_from_the_learned_potential_A": [[-0.11, 0.2, 6.57], [-5.95, 8.42, 6.55], [-7.28, 9.61, 7.86], [-4.4, 10.61, 8.05], [1.49, 4.75, 7.76], [-5.9, 12.97, 9.2], [-0.03, 7.07, 9.31], [-7.28, 10.68, 10.79], [-4.42, 9.38, 10.89], [-5.85, 8.29, 12.21], [-2.94, 7.14, 12.23], [-0.01, 5.98, 12.25], [1.4, 4.88, 13.56], [-1.45, 3.6, 13.64], [-5.83, 7.17, 15.15], [-0.06, 1.31, 15.23], [-4.39, 9.55, 16.55], [1.44, 3.57, 16.57], [-1.47, 4.72, 16.59], [-0.06, 5.83, 17.9], [-5.83, 14.24, 17.98], [-4.37, 10.67, 19.49], [-7.35, 9.39, 19.57], [-0.01, 1.15, 20.88], [-5.86, 7.14, 20.9], [-5.85, 13.12, 20.92], [-1.51, 4.88, 22.24], [1.47, 3.6, 22.32], [0.01, 0.03, 23.83], [-5.89, 8.44, 23.91], [-7.31, 9.55, 25.22], [-4.4, 10.7, 25.24], [1.45, 4.72, 25.26], [-5.86, 12.97, 26.61], [-0.03, 7.07, 26.63], [-7.17, 10.81, 28.18], [-4.3, 9.2, 28.2], [-5.95, 8.61, 29.66], [-3.15, 6.76, 29.62], [-0.13, 6.19, 29.54], [-6.36, 11.89, 31.38], [-0.85, 3.66, 30.66], [-3.03, 7.34, 6.57], [-0.11, 8.42, 6.55], [-1.44, 9.61, 7.86], [-1.49, 3.48, 8.05], [-4.35, 4.75, 7.76], [-2.98, 5.84, 9.2], [-5.87, 7.07, 9.31], [-1.44, 10.68, 10.79], [-1.51, 2.25, 10.89], [-0.01, 8.29, 12.21], [2.9, 7.14, 12.23], [-5.85, 5.98, 12.25], [-4.43, 4.88, 13.56], [-4.37, 10.74, 13.64], [0.01, 7.17, 15.15], [-2.97, 8.44, 15.23], [-1.47, 2.42, 16.55], [-1.48, 10.7, 16.57], [-4.39, 11.85, 16.59], [-5.89, 5.83, 17.9], [-2.91, 7.1, 17.98], [-1.45, 3.54, 19.49], [-1.51, 9.39, 19.57], [-2.93, 8.29, 20.88], [-0.02, 7.14, 20.9], [-2.93, 5.98, 20.92], [-4.43, 12.01, 22.24], [-4.37, 3.6, 22.32], [-2.91, 7.17, 23.83], [-0.06, 8.44, 23.91], [-1.47, 9.55, 25.22], [-1.48, 3.57, 25.24], [-4.39, 4.72, 25.26], [-3.04, 5.77, 26.66], [-5.89, 7.14, 26.65], [-1.28, 10.47, 28.08], [-1.35, 2.19, 28.08], [0.12, 8.35, 29.46], [2.9, 7.13, 29.64], [-5.8, 6.93, 31.13], [-3.85, 3.77, 31.27], [-3.77, 11.07, 30.37], [-1.12, 8.03, 43.69], [0.7, 5.36, 43.85], [1.43, 7.14, 41.21], [-1.85, 6.25, 41.11], [-1.12, 8.03, 38.5], [0.7, 5.36, 38.5], [1.5, 7.13, 35.91], [-1.73, 6.52, 35.72], [-0.54, 8.13, 32.1], [0.82, 5.22, 33.36], [-2.58, 4.46, 43.69], [-0.75, 1.79, 43.85], [-0.03, 3.57, 41.21], [-0.39, 9.81, 41.11], [-2.58, 4.46, 38.5], [-0.76, 1.79, 38.5], [-0.13, 3.61, 35.96], [-0.53, 9.61, 35.72], [-2.58, 4.46, 33.5], [-0.57, 1.75, 33.44], [-6.23, 9.81, 43.69], [-4.4, 7.14, 43.85], [-3.67, 8.92, 41.21], [-6.95, 8.03, 41.11], [-6.23, 9.82, 38.5], [-4.41, 7.14, 38.5], [-3.76, 8.94, 35.88], [-6.97, 8.15, 35.68], [-6.23, 9.48, 32.53], [-3.96, 7.32, 33.12], [-4.77, 13.38, 43.69], [-2.94, 10.71, 43.85], [-5.13, 5.35, 41.21], [-5.5, 11.6, 41.11], [-4.77, 13.38, 38.5], [-2.95, 10.71, 38.5], [-5.12, 5.39, 35.88], [-5.64, 11.49, 35.74], [-4.71, 13.24, 33.14], [-2.67, 10.42, 33.34]], "relaxed_positions_A": [[-0.11, 0.2, 6.57], [-5.95, 8.42, 6.55], [-7.28, 9.61, 7.86], [-4.4, 10.61, 8.05], [1.49, 4.75, 7.76], [-5.9, 12.97, 9.2], [-0.03, 7.07, 9.31], [-7.28, 10.68, 10.79], [-4.42, 9.38, 10.89], [-5.85, 8.29, 12.21], [-2.94, 7.14, 12.23], [-0.01, 5.98, 12.25], [1.4, 4.88, 13.56], [-1.45, 3.6, 13.64], [-5.83, 7.17, 15.15], [-0.06, 1.31, 15.23], [-4.39, 9.55, 16.55], [1.44, 3.57, 16.57], [-1.47, 4.72, 16.59], [-0.06, 5.83, 17.9], [-5.83, 14.24, 17.98], [-4.37, 10.67, 19.49], [-7.35, 9.39, 19.57], [-0.01, 1.15, 20.88], [-5.86, 7.14, 20.9], [-5.85, 13.12, 20.92], [-1.51, 4.88, 22.24], [1.47, 3.6, 22.32], [0.01, 0.03, 23.83], [-5.89, 8.44, 23.91], [-7.31, 9.55, 25.22], [-4.4, 10.7, 25.24], [1.45, 4.72, 25.26], [-5.84, 12.99, 26.57], [-0.01, 7.09, 26.61], [-7.15, 10.86, 28.22], [-4.33, 9.26, 28.21], [-6.02, 8.58, 29.64], [-3.12, 6.81, 29.64], [-0.17, 6.13, 29.38], [-6.38, 11.88, 31.37], [-0.83, 3.66, 30.69], [-3.03, 7.34, 6.57], [-0.11, 8.42, 6.55], [-1.44, 9.61, 7.86], [-1.49, 3.48, 8.05], [-4.35, 4.75, 7.76], [-2.98, 5.84, 9.2], [-5.87, 7.07, 9.31], [-1.44, 10.68, 10.79], [-1.51, 2.25, 10.89], [-0.01, 8.29, 12.21], [2.9, 7.14, 12.23], [-5.85, 5.98, 12.25], [-4.43, 4.88, 13.56], [-4.37, 10.74, 13.64], [0.01, 7.17, 15.15], [-2.97, 8.44, 15.23], [-1.47, 2.42, 16.55], [-1.48, 10.7, 16.57], [-4.39, 11.85, 16.59], [-5.89, 5.83, 17.9], [-2.91, 7.1, 17.98], [-1.45, 3.54, 19.49], [-1.51, 9.39, 19.57], [-2.93, 8.29, 20.88], [-0.02, 7.14, 20.9], [-2.93, 5.98, 20.92], [-4.43, 12.01, 22.24], [-4.37, 3.6, 22.32], [-2.91, 7.17, 23.83], [-0.06, 8.44, 23.91], [-1.47, 9.55, 25.22], [-1.48, 3.57, 25.24], [-4.39, 4.72, 25.26], [-3.04, 5.79, 26.65], [-5.87, 7.15, 26.68], [-1.28, 10.47, 28.1], [-1.42, 2.2, 28.11], [0.11, 8.31, 29.53], [2.88, 7.12, 29.63], [-5.8, 6.88, 31.11], [-3.82, 3.75, 31.32], [-3.77, 11.06, 30.45], [-1.09, 8.03, 43.75], [0.74, 5.36, 43.92], [1.47, 7.14, 41.27], [-1.81, 6.25, 41.18], [-1.09, 8.03, 38.57], [0.73, 5.36, 38.57], [1.53, 7.12, 35.96], [-1.7, 6.49, 35.81], [-0.56, 8.17, 32.18], [0.85, 5.23, 33.4], [-2.55, 4.47, 43.75], [-0.72, 1.79, 43.92], [0.01, 3.57, 41.27], [-0.35, 9.82, 41.18], [-2.55, 4.47, 38.57], [-0.72, 1.79, 38.57], [-0.07, 3.61, 35.99], [-0.5, 9.63, 35.79], [-2.55, 4.49, 33.53], [-0.59, 1.76, 33.46], [-6.2, 9.82, 43.75], [-4.37, 7.14, 43.92], [-3.64, 8.93, 41.27], [-6.92, 8.03, 41.18], [-6.2, 9.82, 38.57], [-4.37, 7.14, 38.57], [-3.72, 8.93, 35.9], [-6.94, 8.16, 35.72], [-6.3, 9.44, 32.48], [-4.04, 7.29, 33.14], [-4.74, 13.39, 43.75], [-2.91, 10.71, 43.92], [-5.1, 5.36, 41.27], [-5.46, 11.6, 41.18], [-4.74, 13.39, 38.57], [-2.91, 10.71, 38.57], [-5.1, 5.42, 35.94], [-5.6, 11.5, 35.76], [-4.77, 13.3, 33.14], [-2.65, 10.5, 33.41]], "largest_force_eV_per_A": 0.023}, "notes_on_the_results": {"warnings": ["The Fermi level has reached r²SCAN's own conduction band, whose carriers hold it back, so the barriers are less sure. The edges are read just behind the relaxed atoms.", "The joined cell has rearranged, moving an atom of P in Sr₃P₄ by 1.8 Å, and another search could end elsewhere.", "The crystals have begun to react or mix, and the values include that. These atoms have lost at least half of their shortest bonds to their own crystal, and are bonded to the other: 2 P of Sr₃P₄ (from P to Mg) and 1 P of Sr₃P₄ (from P to Y)."]}, "run_times": ["structure search with the learned potential PET-MAD and D3 (124 atoms): 258 s on 16 vCPUs (Intel Xeon).", "r²SCAN+rVV10 potentials and edges of a bulk crystal in our DFT code (14 atoms): 8 s on 16 vCPUs (AMD EPYC).", "HSE06 band edges of a bulk crystal in our DFT code (14 atoms): 17 s on 16 vCPUs (AMD EPYC).", "r²SCAN+rVV10 relaxation of a slab in our DFT code, 3 runs (40 to 124 atoms): 22 to 333 s each on 16 vCPUs (AMD EPYC, Intel Xeon).", "r²SCAN+rVV10 single point of a slab in our DFT code, 3 runs (40 to 124 atoms): 41 to 485 s each on 16 vCPUs (Intel Xeon)."]}